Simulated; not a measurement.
{"formula": "Ag3InGa8Se14", "space_group": "Cm", "property": "band gap", "method": {"name": "HSE06, without phonons or spin–orbit coupling, but for the values that name the coupling", "program": "dft", "known_error": "In our tests on 80 compounds of Cu or Ag, HSE06 missed the measured gap by 0.35 eV on average, and was usually too narrow."}, "notes": ["HSE06's band edges were sought on its k-mesh, at points where the ground state's bands lie at or near their edges, and where its own levels pointed to a narrower gap. So a place that symmetry doesn't fix is usually taken from those bands, and is only rough.", "Coordinates of k are in the reciprocal axes of the conventional cell."], "structure": {"cell": {"a": 12.87, "b": 11.66, "c": 9.647, "beta": 115.99}, "sites": [["Ag", "2a", 0, 0, 0], ["Ag", "2a", 0.2051, 0, 0.7884], ["Ag", "2a", 0.4215, 0, 0.5436], ["In", "2a", 0.5525, 0, 0.0316], ["Ga", "4b", 0.109, 0.1666, 0.3664], ["Ga", "4b", 0.2011, 0.3305, 0.7697], ["Ga", "4b", 0.3039, 0.1651, 0.1619], ["Ga", "4b", 0.4055, 0.3293, 0.5651], ["Se", "2a", 0.2037, 0, 0.5094], ["Se", "2a", 0.4219, 0, 0.2768], ["Se", "2a", 0.7744, 0, 0.9237], ["Se", "2a", 0.9845, 0, 0.7104], ["Se", "4b", 0.0044, 0.325, 0.7312], ["Se", "4b", 0.1084, 0.1941, 0.1208], ["Se", "4b", 0.2017, 0.3383, 0.5147], ["Se", "4b", 0.3235, 0.1805, 0.926], ["Se", "4b", 0.404, 0.3386, 0.3123]], "relaxed_in": "r²SCAN+rVV10", "starting_structure": "a guess, made by putting other elements into another crystal's structure, and relaxing or resizing it with learned potentials"}, "values": {"band_gap_eV": 2.49, "gap_type": "indirect", "valence_top_at": "zone-boundary point k = (0.5, 0.5, 0)", "conduction_bottom_at": "Γ", "least_direct_gap_eV": 2.62, "least_direct_gap_at": "near k = (0.22, 0, −0.12)", "band_gap_with_spin_orbit_eV": 2.48}, "ground_state": {"method": "r²SCAN+rVV10", "program": "dft", "energy_above_hull_meV_per_atom": 5, "band_gap_eV": 1.95, "magnetic_order": "none"}, "notes_on_the_results": {"notes": ["The gap with spin–orbit coupling is HSE06's, less the 0.01 eV that the coupling takes from the gap in r²SCAN on this structure."]}, "run_times": {"this_property": ["HSE06 single point with band energies (26 atoms, 18 k-points, bands at 6 k-points): 67 s on 32 vCPUs (AMD EPYC).", "r²SCAN single point (26 atoms, 18 k-points): 34 s on 4 vCPUs (AMD EPYC).", "r²SCAN single point (26 atoms, 72 k-points): 44 s on 16 vCPUs (AMD EPYC).", "r²SCAN single point with band energies, 5 runs (26 atoms, 18 k-points): from 20 s (bands at 15 k-points) to 76 s (bands at 60 k-points) on 16 vCPUs, summing to 3.2 min.", "r²SCAN+SOC single point with band energies (26 atoms, 18 k-points, with a search for the band edges over many further k-points): 4.2 min on 16 vCPUs (AMD EPYC).", "Together these used 2.8 vCPU-hours.", "Of these, the runs added for a study of the band edges with spin–orbit coupling (methods run: r²SCAN, r²SCAN+SOC) used 2.2 vCPU-hours.", "A calculation may also rest on runs that weren't added for it."]}}